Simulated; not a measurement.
{"series": "Adsorption of compounds of Al on hydroxylated wurtzite ZnO(10-10), with 3.0 terminal OH, 3.0 bridging OH and 3.0 H₂O per nm²", "what_changes": "the ligands", "about": "These values are gathered from the members' own records, and the series may have further members that aren't given here. A pair of members is compared in the methods that have both. The methods disagree on it if two put it in opposite orders, each by more than any stated margin, and it's otherwise too close to tell if one is within that margin. Signs are counted likewise. A percentage is null where the mean size is within the margin. Agreement between methods doesn't show that they're right.", "quantities": [{"quantity": "adsorption energy, in eV", "methods_and_checks": ["Plane-wave PAW DFT, with one adsorbate in a periodic slab's cell. A learned potential proposed the poses, r²SCAN+rVV10 relaxed the best, and the other functionals took its lowest structure, which they relaxed again on metals and left as it was elsewhere, so another form may be lower in them. Each value is for the lowest structure found in which the adsorbate stays whole, counted from the clean slab and the free adsorbate, and is negative for binding. A member that reacted in every start, or in effect in its lowest structure, is missing. Reactions weren't searched for and no barrier was calculated, so a member with no remark on a lower product may be only metastable too. Members can also differ in their cell, as each one's coverage shows, and unlike surfaces in their slab's thickness and in how fully they're ended."], "members": [{"member": "AlCl3", "note": "0.7 per nm²; Al bonded to the surface's O at 1.84 Å, hydrogen-bonded, with 1 O–H bond of the slab opened; counted from the monomer, though its vapour can be largely dimers; its class is unchecked against measurements", "r²SCAN+rVV10": -2.71, "rev-vdW-DF2": -2.23, "RPBE-D3": -2.13, "HSE06-D3": -2.74, "ωB97M-V": -2.72}, {"member": "AlMe2Cl", "note": "0.7 per nm²; Al bonded to the surface's O at 1.82 Å, hydrogen-bonded, with 1 O–H bond of the slab opened; counted from the monomer, though its vapour can be largely dimers; its class is unchecked against measurements", "r²SCAN+rVV10": -2.08, "rev-vdW-DF2": -1.76, "RPBE-D3": -1.78, "HSE06-D3": -2.08, "ωB97M-V": -2.05}, {"member": "AlMe3", "note": "0.7 per nm²; Al bonded to the surface's O at 1.87 Å, with 1 O–H bond of the slab opened; counted from the monomer, though its vapour can be largely dimers; its class is unchecked against measurements", "r²SCAN+rVV10": -1.63, "rev-vdW-DF2": -1.35, "RPBE-D3": -1.47, "HSE06-D3": -1.62, "ωB97M-V": -1.59}, {"member": "AlMe2(OiPr)", "note": "0.7 per nm²; Al bonded to the surface's O at 1.84 Å, hydrogen-bonded; counted from the monomer, though its vapour can be largely dimers; its class is unchecked against measurements", "r²SCAN+rVV10": -2.23, "rev-vdW-DF2": -1.85, "RPBE-D3": -1.92, "HSE06-D3": -2.18, "ωB97M-V": -2.18}, {"member": "AlEt3", "note": "0.7 per nm²; Al bonded to the surface's O at 1.87 Å, with 1 O–H bond of the slab opened; counted from the monomer, though its vapour can be largely dimers; its class is unchecked against measurements", "r²SCAN+rVV10": -1.84, "rev-vdW-DF2": -1.52, "RPBE-D3": -1.67, "HSE06-D3": -1.82, "ωB97M-V": -1.81}], "agreement": {"margin": 0.05, "all methods": {"on_each_member's_sign": {"agree": 5, "disagree": 0}, "on_each_pair's_order": {"agree": 10, "disagree": 0}}, "rev-vdW-DF2 against r²SCAN+rVV10": {"on_each_member's_sign": {"agree": 5, "disagree": 0}, "on_each_pair's_order": {"agree": 10, "disagree": 0}, "mean_difference": 0.356, "mean_absolute_difference_as_percent_of_the_mean_size": 17.0, "mean_absolute_difference_in_changes_between_members_as_percent_of_their_mean_size": 18.0}, "RPBE-D3 against r²SCAN+rVV10": {"on_each_member's_sign": {"agree": 5, "disagree": 0}, "on_each_pair's_order": {"agree": 10, "disagree": 0}, "mean_difference": 0.304, "mean_absolute_difference_as_percent_of_the_mean_size": 14.5, "mean_absolute_difference_in_changes_between_members_as_percent_of_their_mean_size": 38.4}, "HSE06-D3 against r²SCAN+rVV10": {"on_each_member's_sign": {"agree": 5, "disagree": 0}, "on_each_pair's_order": {"agree": 10, "disagree": 0}, "mean_difference": 0.01, "mean_absolute_difference_as_percent_of_the_mean_size": 1.0, "mean_absolute_difference_in_changes_between_members_as_percent_of_their_mean_size": 7.1}, "ωB97M-V against r²SCAN+rVV10": {"on_each_member's_sign": {"agree": 5, "disagree": 0}, "on_each_pair's_order": {"agree": 10, "disagree": 0}, "mean_difference": 0.028, "mean_absolute_difference_as_percent_of_the_mean_size": 1.5, "mean_absolute_difference_in_changes_between_members_as_percent_of_their_mean_size": 5.1}}}]}